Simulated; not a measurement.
{"material": "R-3c Al₂O₃(01-12) on Cmcm CaSO₄(010)", "family": "junctions of semiconductors and insulators", "design": {"substrate": "CaSO4", "film": "Al2O3", "fit": 1}, "method": "One abrupt interface between two stoichiometric slabs in vacuum, at 0 K, with the film strained to the substrate. Indices are on the axes of each space group's standard setting. Each crystal was relaxed beforehand in r²SCAN+rVV10 in VASP. The learned potential PET-MAD ranked its faces and endings, and with D3 chose the arrangement, and but for magnetic metals and some other magnets set the film's thinning and inner displacements and each slab's far face, which DFT holds as they are. r²SCAN+rVV10 in our DFT code (PAW, 480 eV, dipole correction) relaxed up to 6 Å on each side of the interface, and the same atoms of each slab alone, for up to three pairs of endings. The values are those of the pair with the highest work of separation less the cost of its two cuts, which is the potential's less what the bare slabs gain in DFT. Band edges are those of the unstrained bulk crystals in HSE06, plus any spin–orbit shift from r²SCAN in VASP, lined up by the atoms' potentials in each slab's middle, and followed to the interface along any field there.", "check_against_measurements": {"summary": "The valence offsets were compared with published measurements on 103 pairs, whatever face was measured, and the conduction offsets on 40, many of them derived from measured gaps. They were 0.91 and 0.93 eV off (root mean square). Half of the valence offsets were within 0.38 eV, but 19 missed by over 1 eV, and the worst by 3.9 eV. Sorted afterwards, those with a face that is said to be made neutral by a partly filled plane, or with a warning of a field, did no better than predicting no change, and those with a gap of over 6 eV were about 1.2 eV off. The work and the dipole are unchecked. About a fifth of the library was added after this comparison: most of its magnets, ordered alloys and semimetals, every crystal of over 24 atoms, and those with Pr, Nd or a noble gas.", "properties": {"valence offset": {"bar": "missed, with a mean error in a change of 0.92 eV, against a bar of 0.35 and 1.76 for predicting no change", "least_change_taken_as_resolved": "0.95 eV"}, "conduction offset": {"bar": "missed, with a mean error in a change of 0.70 eV, against a bar of 0.35 and 1.42 for predicting no change", "least_change_taken_as_resolved": "0.95 eV"}}}, "known_limit": "Our DFT code often warns that a k-mesh, which is shifted off Γ, lacks the crystal's symmetry. For 107 bulk crystals with that warning, the HSE06 gaps were within 0.1 eV of VASP's. Its effect on the slabs is untested.", "warnings": ["Nothing tests how far the two crystals would react in time, or whether this interface could be grown. Other faces, endings or oxygen contents can give very different values."], "caution": "Some of these results are doubtful; see the notes after them.", "substrate": {"formula": "CaSO4", "space_group": "Cmcm", "lattice_lengths_A": [6.945, 6.18, 6.971], "face": "(010)", "cells_in_the_ending": 1, "outer_planes_before_relaxing": "O₂, CaS at 0.9 Å, O₂ at 1.2 Å, O₂ at 1.8 Å", "on_the_relaxed_bare_face": "each element's outermost atom lies at a depth of 0.0 Å for O, 0.8 Å for S and 0.9 Å for Ca", "hse06_gap_eV": 8.22, "r2scan_rvv10_gap_without_spin_orbit_coupling_eV": 6.95, "spin_orbit_coupling_included": false, "bare_ionisation_energy_eV": 8.54, "bare_electron_affinity_eV": 0.33}, "film": {"formula": "Al2O3", "space_group": "R-3c", "lattice_lengths_A": [4.749, 4.749, 12.952], "face": "(01-12)", "cells_in_the_ending": 1, "outer_planes_before_relaxing": "O₂, Al₂ at 0.4 Å, O₂ at 1.1 Å, Al₂ at 1.8 Å", "on_the_relaxed_bare_face": "each element's outermost atom lies at a depth of 0.0 Å for O and 0.4 Å for Al", "note": "The lattice lengths are the unstrained crystal's, and the bare levels the strained film's.", "hse06_gap_eV": 8.2, "r2scan_rvv10_gap_without_spin_orbit_coupling_eV": 7.18, "spin_orbit_coupling_included": false, "bare_ionisation_energy_eV": 8.23, "bare_electron_affinity_eV": 0.03}, "fit": "2 cells of Al₂O₃(01-12) on 1 of CaSO₄(010), with [2-201] along [100], in 48.4 Å² and 172 atoms; the film is strained by +3.6% and −3.8% in the plane and +0.3% along its normal", "values": {"valence_offset_eV": 0.54, "conduction_offset_eV": 0.52, "work_of_separation_J_per_m2": 1.17, "shortest_distance_across_A": 1.9, "interface_dipole_eV": 0.22, "alignment": "staggered (type II), with the lower conduction edge in CaSO₄ and the higher valence edge in Al₂O₃"}, "standard_errors": {}, "definitions": {"valence_offset_eV": "The film's valence edge less the substrate's.", "conduction_offset_eV": "The film's conduction edge less the substrate's.", "work_of_separation_J_per_m2": "The energy to part the interface into two relaxed slabs, with the film still strained.", "shortest_distance_across_A": "The shortest distance between an atom of the substrate and one of the film.", "interface_dipole_eV": "How far joining raises the film's levels against the substrate's, from where a common vacuum level puts them."}, "search": ["the learned potential PET-MAD, with D3's dispersion, relaxed 32 placings, and has a work of separation of 1.26 J/m² for this one", "CaSO₄ ends, before relaxing and in one cell of its face, in O₂, CaS at 0.9 Å, O₂ at 1.2 Å, O₂ at 1.8 Å", "Al₂O₃ ends, before relaxing and in one cell of its face, in O₂, Al₂ at 0.4 Å, O₂ at 1.1 Å, Al₂ at 1.8 Å"], "other_endings": [], "bonding": "shortest distance across 1.90 Å (Al–O, the film's atom first); contacts within 1.17 times their covalent radii and 0.7 Å of both atoms' shortest: Al–O 6.2 per nm² at 1.90–2.02 Å, O–Ca 6.2 per nm² at 2.38–2.45 Å", "structure": {"cell_A": [[6.945, 0.0, 0.0], [0.0, 6.971, 0.0], [0.0, 0.0, 50.4]], "symbols": "O O Ca S O O O O S Ca O O O O Ca S O O O O S Ca O O O O Ca S O O O O S Ca O O O O Ca S O O O O S Ca O O O O Ca S O O O O S Ca O O O O Ca S O O O O S Ca O O O O Al Al O O Al Al O O O O Al Al O O Al Al O O O O Al Al O O Al Al O O O O Al Al O O Al Al O O O O Al Al O O Al Al O O O O Al Al O O Al Al O O O O Al Al O O Al Al O O O O Al Al O O Al Al O O O O Al Al O O Al Al O O O O Al Al O O Al Al O O", "substrate_atoms": 72, "positions_from_the_learned_potential_A": [[2.24, 1.74, 7.44], [4.7, 1.75, 7.43], [6.94, 1.74, 8.32], [3.47, 1.74, 8.24], [0.01, 4.02, 8.53], [6.95, 6.42, 8.52], [3.48, 2.94, 9.15], [3.48, 0.54, 9.15], [0.0, 5.22, 9.37], [3.47, 5.23, 9.64], [1.19, 5.23, 10.28], [5.75, 5.22, 10.27], [5.76, 1.74, 10.52], [1.19, 1.74, 10.52], [3.47, 1.74, 11.32], [0.0, 1.74, 11.39], [3.47, 4.04, 11.73], [3.47, 6.41, 11.72], [0.0, 2.93, 12.28], [0.0, 0.56, 12.28], [3.47, 5.23, 12.62], [6.94, 5.23, 12.57], [4.66, 5.23, 13.48], [2.28, 5.23, 13.48], [2.28, 1.74, 13.62], [4.66, 1.74, 13.62], [0.0, 1.74, 14.47], [3.47, 1.74, 14.49], [0.0, 4.05, 14.82], [0.0, 6.41, 14.82], [3.47, 2.92, 15.37], [3.47, 0.56, 15.37], [0.0, 5.23, 15.7], [3.47, 5.23, 15.72], [1.19, 5.23, 16.57], [5.76, 5.23, 16.57], [5.76, 1.74, 16.71], [1.19, 1.74, 16.71], [3.47, 1.74, 17.56], [0.0, 1.74, 17.58], [3.47, 4.05, 17.91], [3.47, 6.41, 17.91], [0.0, 2.92, 18.46], [0.0, 0.56, 18.46], [3.47, 5.23, 18.79], [0.0, 5.23, 18.81], [4.66, 5.23, 19.66], [2.28, 5.23, 19.66], [2.28, 1.74, 19.8], [4.66, 1.74, 19.8], [0.03, 1.78, 20.6], [3.48, 1.72, 20.68], [0.04, 4.09, 21.07], [6.81, 6.46, 20.93], [3.5, 2.88, 21.61], [3.46, 0.54, 21.57], [6.84, 5.33, 21.88], [3.35, 5.19, 21.81], [1.03, 5.5, 22.8], [5.6, 5.29, 22.67], [5.78, 1.11, 24.21], [0.84, 1.71, 22.94], [3.19, 1.57, 23.9], [0.09, 1.92, 24.21], [2.97, 3.91, 23.97], [3.46, 6.25, 23.96], [6.74, 3.31, 24.45], [1.03, 1.32, 25.26], [3.17, 5.09, 24.81], [6.57, 5.69, 24.96], [4.37, 4.82, 25.64], [1.96, 5.43, 25.59], [2.32, 3.08, 42.97], [3.42, 0.69, 42.97], [0.66, 2.57, 42.56], [3.92, 2.36, 42.56], [5.68, 2.18, 42.07], [4.31, 4.3, 42.06], [2.5, 4.02, 41.28], [5.96, 4.0, 41.28], [4.27, 6.76, 40.83], [3.22, 2.22, 40.83], [5.49, 3.43, 39.55], [3.07, 4.48, 39.55], [3.78, 2.72, 39.17], [3.77, 6.19, 39.17], [1.95, 2.43, 38.45], [4.06, 1.06, 38.46], [5.71, 4.25, 37.74], [2.25, 4.26, 37.74], [4.0, 3.54, 37.39], [6.43, 2.49, 37.39], [1.78, 3.68, 36.04], [2.83, 1.24, 36.04], [3.54, 6.45, 35.69], [3.53, 2.95, 35.69], [5.19, 2.67, 34.97], [3.83, 4.79, 34.97], [5.47, 1.01, 34.26], [5.48, 4.5, 34.26], [3.76, 0.3, 33.91], [2.71, 2.73, 33.91], [5.01, 3.92, 32.55], [6.06, 1.48, 32.56], [3.3, 3.2, 32.2], [3.3, 6.67, 32.21], [1.48, 2.9, 31.52], [3.59, 1.54, 31.52], [5.23, 4.73, 30.78], [5.24, 1.26, 30.77], [3.52, 4.01, 30.43], [5.95, 2.97, 30.41], [4.75, 0.68, 29.11], [2.33, 1.72, 29.11], [3.01, 6.96, 28.69], [3.04, 3.41, 28.7], [4.72, 3.17, 27.94], [3.33, 5.3, 28.04], [4.93, 1.41, 27.42], [5.01, 5.06, 27.41], [3.29, 0.92, 26.88], [2.17, 3.25, 27.04], [5.79, 6.56, 42.97], [6.89, 4.18, 42.97], [4.13, 6.06, 42.56], [0.44, 5.84, 42.56], [2.2, 5.66, 42.07], [0.84, 0.81, 42.06], [5.97, 0.53, 41.28], [2.48, 0.51, 41.28], [0.8, 3.27, 40.83], [6.7, 5.71, 40.83], [2.02, 6.91, 39.55], [6.54, 1.0, 39.55], [0.31, 6.2, 39.17], [0.3, 2.71, 39.17], [5.43, 5.91, 38.45], [0.59, 4.55, 38.46], [2.24, 0.77, 37.74], [5.72, 0.78, 37.74], [0.53, 0.06, 37.39], [2.95, 5.98, 37.39], [5.25, 0.19, 36.04], [6.3, 4.72, 36.04], [0.07, 2.96, 35.69], [0.06, 6.43, 35.69], [1.71, 6.15, 34.97], [0.35, 1.3, 34.97], [2.0, 4.49, 34.26], [2.01, 1.02, 34.26], [0.29, 3.78, 33.91], [6.19, 6.22, 33.91], [1.54, 0.43, 32.55], [2.59, 4.96, 32.56], [6.77, 6.69, 32.2], [6.77, 3.19, 32.21], [4.95, 6.39, 31.52], [0.12, 5.03, 31.52], [1.76, 1.25, 30.77], [1.77, 4.75, 30.78], [0.05, 0.54, 30.41], [2.47, 6.46, 30.43], [1.27, 4.18, 29.13], [5.8, 5.24, 29.13], [6.54, 3.46, 28.67], [6.56, 6.93, 28.68], [1.25, 6.68, 27.91], [6.8, 1.81, 27.89], [1.51, 4.91, 27.37], [1.58, 1.58, 27.18], [6.73, 4.45, 26.99], [5.66, 6.75, 26.97]], "relaxed_positions_A": [[2.24, 1.74, 7.44], [4.7, 1.75, 7.43], [6.94, 1.74, 8.32], [3.47, 1.74, 8.24], [0.01, 4.02, 8.53], [6.95, 6.42, 8.52], [3.48, 2.94, 9.15], [3.48, 0.54, 9.15], [0.0, 5.22, 9.37], [3.47, 5.23, 9.64], [1.19, 5.23, 10.28], [5.75, 5.22, 10.27], [5.76, 1.74, 10.52], [1.19, 1.74, 10.52], [3.47, 1.74, 11.32], [0.0, 1.74, 11.39], [3.47, 4.04, 11.73], [3.47, 6.41, 11.72], [0.0, 2.93, 12.28], [0.0, 0.56, 12.28], [3.47, 5.23, 12.62], [6.94, 5.23, 12.57], [4.66, 5.23, 13.48], [2.28, 5.23, 13.48], [2.28, 1.74, 13.62], [4.66, 1.74, 13.62], [0.0, 1.74, 14.47], [3.47, 1.74, 14.49], [0.0, 4.05, 14.82], [0.0, 6.41, 14.82], [3.47, 2.92, 15.37], [3.47, 0.56, 15.37], [0.0, 5.23, 15.7], [3.47, 5.23, 15.72], [1.19, 5.23, 16.57], [5.76, 5.23, 16.57], [5.76, 1.74, 16.71], [1.19, 1.74, 16.71], [3.47, 1.74, 17.56], [0.0, 1.74, 17.58], [3.47, 4.05, 17.91], [3.47, 6.41, 17.91], [0.0, 2.92, 18.46], [0.0, 0.56, 18.46], [3.47, 5.23, 18.79], [0.0, 5.23, 18.81], [4.66, 5.23, 19.66], [2.28, 5.23, 19.66], [2.28, 1.74, 19.8], [4.66, 1.74, 19.8], [0.04, 1.78, 20.63], [3.48, 1.74, 20.69], [0.02, 4.09, 21.04], [6.83, 6.45, 20.9], [3.49, 2.93, 21.56], [3.47, 0.57, 21.58], [6.85, 5.32, 21.86], [3.36, 5.21, 21.81], [1.05, 5.48, 22.78], [5.62, 5.31, 22.67], [5.73, 1.13, 24.34], [0.73, 1.67, 22.96], [3.26, 1.53, 24.36], [0.05, 1.92, 24.25], [2.97, 3.88, 23.98], [3.47, 6.23, 23.96], [6.75, 3.32, 24.48], [1.01, 1.32, 25.29], [3.18, 5.07, 24.81], [6.58, 5.69, 24.96], [4.38, 4.79, 25.64], [1.98, 5.43, 25.59], [2.32, 3.07, 42.96], [3.42, 0.69, 42.96], [0.66, 2.57, 42.56], [3.92, 2.35, 42.56], [5.68, 2.17, 42.07], [4.32, 4.29, 42.06], [2.5, 4.01, 41.28], [5.96, 4.0, 41.28], [4.27, 6.76, 40.83], [3.23, 2.22, 40.83], [5.49, 3.42, 39.55], [3.07, 4.48, 39.55], [3.79, 2.72, 39.17], [3.78, 6.19, 39.17], [1.96, 2.42, 38.45], [4.07, 1.06, 38.46], [5.72, 4.25, 37.74], [2.25, 4.26, 37.74], [4.01, 3.54, 37.39], [6.43, 2.49, 37.39], [1.78, 3.67, 36.03], [2.83, 1.23, 36.04], [3.54, 6.44, 35.69], [3.54, 2.95, 35.69], [5.19, 2.66, 34.96], [3.83, 4.78, 34.97], [5.48, 1.0, 34.25], [5.48, 4.5, 34.26], [3.77, 0.29, 33.9], [2.72, 2.73, 33.91], [5.02, 3.91, 32.55], [6.06, 1.48, 32.55], [3.3, 3.2, 32.2], [3.3, 6.67, 32.21], [1.48, 2.91, 31.5], [3.59, 1.54, 31.49], [5.23, 4.73, 30.78], [5.24, 1.26, 30.77], [3.52, 4.02, 30.42], [5.95, 2.97, 30.4], [4.74, 0.69, 29.09], [2.34, 1.71, 29.08], [3.02, 6.94, 28.73], [3.04, 3.42, 28.7], [4.72, 3.18, 27.93], [3.33, 5.31, 28.02], [4.95, 1.42, 27.4], [5.02, 5.06, 27.41], [3.32, 0.98, 26.74], [2.18, 3.26, 27.03], [5.79, 6.56, 42.96], [6.89, 4.18, 42.96], [4.13, 6.06, 42.56], [0.45, 5.84, 42.56], [2.21, 5.66, 42.07], [0.84, 0.81, 42.06], [5.98, 0.53, 41.28], [2.49, 0.51, 41.28], [0.8, 3.27, 40.83], [6.7, 5.7, 40.83], [2.02, 6.91, 39.55], [6.54, 1.0, 39.55], [0.31, 6.2, 39.17], [0.3, 2.7, 39.17], [5.43, 5.91, 38.45], [0.59, 4.54, 38.46], [2.24, 0.76, 37.74], [5.72, 0.77, 37.74], [0.53, 0.05, 37.39], [2.96, 5.97, 37.39], [5.25, 0.19, 36.03], [6.3, 4.72, 36.04], [0.07, 2.96, 35.69], [0.06, 6.43, 35.69], [1.72, 6.15, 34.96], [0.36, 1.3, 34.97], [2.0, 4.49, 34.25], [2.01, 1.01, 34.26], [0.29, 3.78, 33.9], [6.19, 6.21, 33.91], [1.54, 0.43, 32.55], [2.59, 4.96, 32.55], [6.78, 6.68, 32.2], [6.77, 3.19, 32.21], [4.95, 6.4, 31.5], [0.12, 5.03, 31.51], [1.76, 1.25, 30.78], [1.77, 4.74, 30.79], [0.05, 0.55, 30.39], [2.46, 6.46, 30.43], [1.28, 4.18, 29.13], [5.81, 5.24, 29.12], [6.55, 3.47, 28.68], [6.56, 6.93, 28.67], [1.27, 6.69, 27.89], [6.8, 1.82, 27.88], [1.52, 4.91, 27.36], [1.59, 1.58, 27.2], [6.74, 4.45, 26.99], [5.67, 6.75, 26.97]], "largest_force_eV_per_A": 0.11}, "notes_on_the_results": {"warnings": ["The joined cell has rearranged, moving an atom of O in CaSO₄ by 1.6 Å, and another search could end elsewhere."]}, "run_times": ["structure search with the learned potential PET-MAD and D3 (172 atoms): 659 s on 16 vCPUs (AMD EPYC).", "r²SCAN+rVV10 potentials and edges of a bulk crystal in our DFT code, 2 runs (10 to 12 atoms): 5 to 8 s each on 16 vCPUs (AMD EPYC).", "HSE06 band edges of a bulk crystal in our DFT code, 2 runs (10 to 12 atoms): 8 to 20 s each on 16 vCPUs (AMD EPYC, Intel Xeon).", "r²SCAN+rVV10 relaxation of a slab in our DFT code, 3 runs (72 to 172 atoms): 51 to 478 s each on 16 vCPUs (AMD EPYC, Intel Xeon).", "r²SCAN+rVV10 single point of a slab in our DFT code, 3 runs (72 to 172 atoms): 48 to 118 s each on 16 vCPUs (AMD EPYC, Intel Xeon)."]}